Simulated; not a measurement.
{"series": "Thermal ALD from Ni(EtCp)2 and Si3H8", "what_changes": "the film or its face", "about": "These values are gathered from the members' own records, and the series may have further members that aren't given here. A pair of members is compared in the methods that have both. The methods disagree on it if two put it in opposite orders, each by more than any stated margin, and it's otherwise too close to tell if one is within that margin. Signs are counted likewise. A percentage is null where the mean size is within the margin. Agreement between methods doesn't show that they're right.", "quantities": [{"quantity": "the lowest temperature at which the precursor by itself goes on depositing its metal, or a carbide, nitride, oxide or phosphide of it, in K", "methods_and_checks": ["Our own mean-field simulations of thermal ALD on one face of the film, every 25 °C from 50 to 650 °C, with rate constants from plane-wave DFT: rev-vdW-DF2's structures and vibrations, and each functional's single points. Doses are 10 Pa of the precursor for 2 s and 100 Pa of each co-reactant for 10 s. optB88-vdW is close kin to rev-vdW-DF2, and RPBE has no dispersion, which can give a molecule a false barrier to landing. The model has only the film's own surface and buries free carbon only where a quantity says so, so it can miss the decomposition that ends a real window. It assumes that by-products never return, so that an uphill cycle can run, that a dose of Si or B limits itself, and that just one layer of a compound film can react in a cycle, and mixes freely. It also assumes that H and a co-reactant's own species don't crowd the precursor's, though in DFT's layers they do. Many windows rest on that, so a note gives rev-vdW-DF2's value with shared crowding where it differs. Each cycle has its own list of steps, whose choice can change a carbon-bearing precursor's growth hundreds of times, and decide whether there is any. A full layer can jam, since a step's products need their whole size in it, which can give a false lack of growth. Growth can be very sensitive to those sizes: making one residue 7% smaller cut one cycle's a hundredfold, and giving fragments that differ only in H their own sizes, in place of one, moved some onsets by over 200 K, in several functionals alike. Growth counts as the film's where it's near its composition, the precursor doesn't go on depositing with its residues, and no one foreign solid stays favoured, with over one atom a nm² of its foreign elements on the face, through all the doses (in unlimited growth, the precursor's) of the last cycle, or of most of the last ones where they swing. One usually is after some dose, so a real film may be impure. Growth doesn't count as self-limited where a longer dose of the precursor, or of a co-reactant with Al or Zn, was found to raise the deposit steeply, to several layers. All four functionals put every checked deposition from a halide, a carbonyl or RuO4 too far uphill, by about half of its enthalpy's mean size, so a lack of growth, or etching, may be false even where they agree. This model missed our pass mark against published processes (70% of each outcome right, and temperatures within 50 K, better than guessing their median and 75% in order). So did an earlier version, whose cases guided its changes. It ran at its own doses, on flat faces, and is fitted to no case, but wasn't built blind to any. Growth counted, self-limited or not, at any temperature that the paper tried, unless one foreign solid stayed favoured. The figures are rev-vdW-DF2's. Its new cases are too few for a pass. Of 6 processes that grew the metal, it grew it in 3, but all of those are just old cases with one more dose. In 6 that grew an oxide or a nitride, it grew no metal, but nothing else either. For 7 precursors, its temperatures of decomposition were a mean 219 K from the published ones (42% of the absolute temperature; +162 K with its sign), or 120 K (23%; +40 K) if their carbon can become graphite, against 85 K for guessing their median. Many of the published ones are only upper bounds, and one is disputed. On the old cases, which are no test of the changes, it grew the metal in 19 of the 24 that did (RPBE in 4, and rev-vdW-DF2 in 2 if every adsorbate crowds every other), and wrongly in 3 of the 11 that didn't. It was off by 78 K (16%; +58 K) in 18 lowest reported temperatures of growth, against 47 K for guessing, and by 267 K (50%; +255 K) in 8 of decomposition, or 126 K (24%; +37 K) with graphite, against 86 K. Temperatures outside 50 to 650 °C count as those ends, and without graphite 9 of the 15 precursors didn't decompose below 650 °C. Most of the processes that grew the metal burn the ligands of Ru, Rh or Ir, and none confirms the model's growth from a chloride, or of a silicide or an aluminide. The model also missed our pass mark on published processes for Co, Cu, Ni, Pt, W and four nitrides, with no silicide or aluminide among them. They were listed beforehand, but the model was then changed after runs on closely related cycles, and a few weren't calculated. In rev-vdW-DF2 it grew the metal in 13 of 15 that did (7 if every adsorbate crowds every other, and 4 in RPBE), though two of those were only a Cu precursor's own decomposition. The count stayed at 13 until more of nitrogen's steps were added, which made it 14, but that came after these results had been seen, so the gain is no test. It grew the metal in just 2 of 12 more that had been set aside as poorer tests. It grew a conducting nitride in 2 of 10 that did, and only from 450 °C. Of 28 that gave an oxide, another nitride or nothing, it wrongly grew the conductor in 11 (4 with that crowding), and nothing in 14. With O₂ or O₃ as the only co-reactant, all 12 processes of Co, Cu, Ni and W really gave oxides, but it gave the metal in 7. It was off by a mean 122 K (23% of the absolute temperature; +89 K with its sign) in 11 lowest reported temperatures of growth, most of all on the nitrides, against 79 K for guessing their median. In 11 temperatures of decomposition, many only bounds and none on Cu or Ni, it was off by 264 K (51%; +264 K), or 135 K (26%; +84 K) with graphite, against 66 K. Those figures count as 650 °C the 2 that didn't grow below that, and the 7 that didn't decompose (1 with graphite)."], "members": [{"member": "NiSi(010)", "note": "No temperature can be given in r²SCAN+rVV10 and RPBE. With shared crowding, 448 K. Any metal from the precursor by itself grows at this compound face's rates, though it would soon cover the face, so such growth may be false. The precursor's carbon has no sink in the model's main runs, so any that stays shuts the face, and limits the growth by assumption. A lack of deposition by the precursor alone, or a window's upper end, is therefore no sign that it's stable. In the other limit, if its carbon can also become graphite with no barrier, which may be too easy, the precursor alone first goes on depositing at 400 °C in rev-vdW-DF2. Only bare C atoms and chains become graphite, so any other fragments can jam the face, and delay that by over 100 K.", "rev-vdW-DF2": 723.0, "optB88-vdW": 473.0}, {"member": "NiSi(111)", "note": "No temperature can be given in RPBE. With shared crowding, none. Any metal from the precursor by itself grows at this compound face's rates, though it would soon cover the face, so such growth may be false. The precursor's carbon has no sink in the model's main runs, so any that stays shuts the face, and limits the growth by assumption. A lack of deposition by the precursor alone, or a window's upper end, is therefore no sign that it's stable. In the other limit, if its carbon can also become graphite with no barrier, which may be too easy, the precursor alone first goes on depositing at 325 °C in rev-vdW-DF2. Only bare C atoms and chains become graphite, so any other fragments can jam the face, and delay that by over 100 K.", "rev-vdW-DF2": 598.0, "r²SCAN+rVV10": 698.0, "optB88-vdW": 573.0}, {"member": "NiSi₂(111)", "note": "No temperature can be given in RPBE. With shared crowding, none. Any metal from the precursor by itself grows at this compound face's rates, though it would soon cover the face, so such growth may be false. The precursor's carbon has no sink in the model's main runs, so any that stays shuts the face, and limits the growth by assumption. A lack of deposition by the precursor alone, or a window's upper end, is therefore no sign that it's stable. In the other limit, if its carbon can also become graphite with no barrier, which may be too easy, the precursor alone first goes on depositing at 150 °C in rev-vdW-DF2. Only bare C atoms and chains become graphite, so any other fragments can jam the face, and delay that by over 100 K. Near or below the simulated amounts of Ni*, DFT's layers rebuild the face or react, so their saturation is unsure, and a real face may go on reacting.", "rev-vdW-DF2": 423.0, "r²SCAN+rVV10": 548.0, "optB88-vdW": 398.0}, {"member": "δ-Ni₂Si(100)", "note": "No temperature can be given in r²SCAN+rVV10 and RPBE. Any metal from the precursor by itself grows at this compound face's rates, though it would soon cover the face, so such growth may be false. At 600 to 625 °C in rev-vdW-DF2 the deposit rises in step with the precursor's dose, though the precursor alone deposits almost nothing. That run has only the shared steps, and may crowd the precursor's own O, N or Si differently, so either result may be false. The precursor's carbon has no sink in the model's main runs, so any that stays shuts the face, and limits the growth by assumption. A lack of deposition by the precursor alone, or a window's upper end, is therefore no sign that it's stable. In the other limit, if its carbon can also become graphite with no barrier, which may be too easy, the precursor alone first goes on depositing at 225 °C in rev-vdW-DF2. Only bare C atoms and chains become graphite, so any other fragments can jam the face, and delay that by over 100 K.", "rev-vdW-DF2": 498.0, "optB88-vdW": 498.0}], "agreement": {"margin": 25.0, "all methods": {"on_each_member's_sign": {"agree": 4, "disagree": 0}, "on_each_pair's_order": {"agree": 4, "disagree": 1, "too_close_to_tell": 1}}, "optB88-vdW against rev-vdW-DF2": {"on_each_member's_sign": {"agree": 4, "disagree": 0}, "on_each_pair's_order": {"agree": 4, "disagree": 1, "too_close_to_tell": 1}, "mean_difference": -75.0, "mean_absolute_difference_as_percent_of_the_mean_size": 13.4, "mean_absolute_difference_in_changes_between_members_as_percent_of_their_mean_size": 75.0}, "r²SCAN+rVV10 against rev-vdW-DF2": {"on_each_member's_sign": {"agree": 2, "disagree": 0}, "on_each_pair's_order": {"agree": 1, "disagree": 0}, "mean_difference": 112.0, "mean_absolute_difference_as_percent_of_the_mean_size": 22.0, "mean_absolute_difference_in_changes_between_members_as_percent_of_their_mean_size": 14.3}}}, {"quantity": "the lowest temperature at which one dose of the precursor by itself leaves a C atom a nm² in broken ligands, in K", "methods_and_checks": ["Our own mean-field simulations of thermal ALD on one face of the film, every 25 °C from 50 to 650 °C, with rate constants from plane-wave DFT: rev-vdW-DF2's structures and vibrations, and each functional's single points. Doses are 10 Pa of the precursor for 2 s and 100 Pa of each co-reactant for 10 s. optB88-vdW is close kin to rev-vdW-DF2, and RPBE has no dispersion, which can give a molecule a false barrier to landing. The model has only the film's own surface and buries free carbon only where a quantity says so, so it can miss the decomposition that ends a real window. It assumes that by-products never return, so that an uphill cycle can run, that a dose of Si or B limits itself, and that just one layer of a compound film can react in a cycle, and mixes freely. It also assumes that H and a co-reactant's own species don't crowd the precursor's, though in DFT's layers they do. Many windows rest on that, so a note gives rev-vdW-DF2's value with shared crowding where it differs. Each cycle has its own list of steps, whose choice can change a carbon-bearing precursor's growth hundreds of times, and decide whether there is any. A full layer can jam, since a step's products need their whole size in it, which can give a false lack of growth. Growth can be very sensitive to those sizes: making one residue 7% smaller cut one cycle's a hundredfold, and giving fragments that differ only in H their own sizes, in place of one, moved some onsets by over 200 K, in several functionals alike. Growth counts as the film's where it's near its composition, the precursor doesn't go on depositing with its residues, and no one foreign solid stays favoured, with over one atom a nm² of its foreign elements on the face, through all the doses (in unlimited growth, the precursor's) of the last cycle, or of most of the last ones where they swing. One usually is after some dose, so a real film may be impure. Growth doesn't count as self-limited where a longer dose of the precursor, or of a co-reactant with Al or Zn, was found to raise the deposit steeply, to several layers. All four functionals put every checked deposition from a halide, a carbonyl or RuO4 too far uphill, by about half of its enthalpy's mean size, so a lack of growth, or etching, may be false even where they agree. This model missed our pass mark against published processes (70% of each outcome right, and temperatures within 50 K, better than guessing their median and 75% in order). So did an earlier version, whose cases guided its changes. It ran at its own doses, on flat faces, and is fitted to no case, but wasn't built blind to any. Growth counted, self-limited or not, at any temperature that the paper tried, unless one foreign solid stayed favoured. The figures are rev-vdW-DF2's. Its new cases are too few for a pass. Of 6 processes that grew the metal, it grew it in 3, but all of those are just old cases with one more dose. In 6 that grew an oxide or a nitride, it grew no metal, but nothing else either. For 7 precursors, its temperatures of decomposition were a mean 219 K from the published ones (42% of the absolute temperature; +162 K with its sign), or 120 K (23%; +40 K) if their carbon can become graphite, against 85 K for guessing their median. Many of the published ones are only upper bounds, and one is disputed. On the old cases, which are no test of the changes, it grew the metal in 19 of the 24 that did (RPBE in 4, and rev-vdW-DF2 in 2 if every adsorbate crowds every other), and wrongly in 3 of the 11 that didn't. It was off by 78 K (16%; +58 K) in 18 lowest reported temperatures of growth, against 47 K for guessing, and by 267 K (50%; +255 K) in 8 of decomposition, or 126 K (24%; +37 K) with graphite, against 86 K. Temperatures outside 50 to 650 °C count as those ends, and without graphite 9 of the 15 precursors didn't decompose below 650 °C. Most of the processes that grew the metal burn the ligands of Ru, Rh or Ir, and none confirms the model's growth from a chloride, or of a silicide or an aluminide. The model also missed our pass mark on published processes for Co, Cu, Ni, Pt, W and four nitrides, with no silicide or aluminide among them. They were listed beforehand, but the model was then changed after runs on closely related cycles, and a few weren't calculated. In rev-vdW-DF2 it grew the metal in 13 of 15 that did (7 if every adsorbate crowds every other, and 4 in RPBE), though two of those were only a Cu precursor's own decomposition. The count stayed at 13 until more of nitrogen's steps were added, which made it 14, but that came after these results had been seen, so the gain is no test. It grew the metal in just 2 of 12 more that had been set aside as poorer tests. It grew a conducting nitride in 2 of 10 that did, and only from 450 °C. Of 28 that gave an oxide, another nitride or nothing, it wrongly grew the conductor in 11 (4 with that crowding), and nothing in 14. With O₂ or O₃ as the only co-reactant, all 12 processes of Co, Cu, Ni and W really gave oxides, but it gave the metal in 7. It was off by a mean 122 K (23% of the absolute temperature; +89 K with its sign) in 11 lowest reported temperatures of growth, most of all on the nitrides, against 79 K for guessing their median. In 11 temperatures of decomposition, many only bounds and none on Cu or Ni, it was off by 264 K (51%; +264 K), or 135 K (26%; +84 K) with graphite, against 66 K. Those figures count as 650 °C the 2 that didn't grow below that, and the 7 that didn't decompose (1 with graphite)."], "members": [{"member": "NiSi(010)", "note": "None up to 923 K in RPBE. Perhaps lower in rev-vdW-DF2, r²SCAN+rVV10 and optB88-vdW. Any metal from the precursor by itself grows at this compound face's rates, though it would soon cover the face, so such growth may be false. The precursor's carbon has no sink in the model's main runs, so any that stays shuts the face, and limits the growth by assumption. A lack of deposition by the precursor alone, or a window's upper end, is therefore no sign that it's stable. In the other limit, if its carbon can also become graphite with no barrier, which may be too easy, the precursor alone first goes on depositing at 400 °C in rev-vdW-DF2. Only bare C atoms and chains become graphite, so any other fragments can jam the face, and delay that by over 100 K.", "rev-vdW-DF2": 323.0, "r²SCAN+rVV10": 323.0, "optB88-vdW": 323.0}, {"member": "NiSi(111)", "note": "None up to 923 K in RPBE. Perhaps lower in rev-vdW-DF2, r²SCAN+rVV10 and optB88-vdW. Any metal from the precursor by itself grows at this compound face's rates, though it would soon cover the face, so such growth may be false. The precursor's carbon has no sink in the model's main runs, so any that stays shuts the face, and limits the growth by assumption. A lack of deposition by the precursor alone, or a window's upper end, is therefore no sign that it's stable. In the other limit, if its carbon can also become graphite with no barrier, which may be too easy, the precursor alone first goes on depositing at 325 °C in rev-vdW-DF2. Only bare C atoms and chains become graphite, so any other fragments can jam the face, and delay that by over 100 K.", "rev-vdW-DF2": 323.0, "r²SCAN+rVV10": 323.0, "optB88-vdW": 323.0}, {"member": "NiSi₂(111)", "note": "None up to 923 K in RPBE. Perhaps lower in rev-vdW-DF2, r²SCAN+rVV10 and optB88-vdW. Any metal from the precursor by itself grows at this compound face's rates, though it would soon cover the face, so such growth may be false. The precursor's carbon has no sink in the model's main runs, so any that stays shuts the face, and limits the growth by assumption. A lack of deposition by the precursor alone, or a window's upper end, is therefore no sign that it's stable. In the other limit, if its carbon can also become graphite with no barrier, which may be too easy, the precursor alone first goes on depositing at 150 °C in rev-vdW-DF2. Only bare C atoms and chains become graphite, so any other fragments can jam the face, and delay that by over 100 K. Near or below the simulated amounts of Ni*, DFT's layers rebuild the face or react, so their saturation is unsure, and a real face may go on reacting.", "rev-vdW-DF2": 323.0, "r²SCAN+rVV10": 323.0, "optB88-vdW": 323.0}, {"member": "δ-Ni₂Si(100)", "note": "None up to 923 K in RPBE. Perhaps lower in rev-vdW-DF2, r²SCAN+rVV10 and optB88-vdW. Any metal from the precursor by itself grows at this compound face's rates, though it would soon cover the face, so such growth may be false. At 600 to 625 °C in rev-vdW-DF2 the deposit rises in step with the precursor's dose, though the precursor alone deposits almost nothing. That run has only the shared steps, and may crowd the precursor's own O, N or Si differently, so either result may be false. The precursor's carbon has no sink in the model's main runs, so any that stays shuts the face, and limits the growth by assumption. A lack of deposition by the precursor alone, or a window's upper end, is therefore no sign that it's stable. In the other limit, if its carbon can also become graphite with no barrier, which may be too easy, the precursor alone first goes on depositing at 225 °C in rev-vdW-DF2. Only bare C atoms and chains become graphite, so any other fragments can jam the face, and delay that by over 100 K.", "rev-vdW-DF2": 323.0, "r²SCAN+rVV10": 323.0, "optB88-vdW": 323.0}], "agreement": {"margin": 25.0, "all methods": {"on_each_member's_sign": {"agree": 4, "disagree": 0}, "on_each_pair's_order": {"agree": 0, "disagree": 0, "too_close_to_tell": 6}}, "r²SCAN+rVV10 against rev-vdW-DF2": {"on_each_member's_sign": {"agree": 4, "disagree": 0}, "on_each_pair's_order": {"agree": 0, "disagree": 0, "too_close_to_tell": 6}, "mean_difference": 0.0, "mean_absolute_difference_as_percent_of_the_mean_size": 0.0, "mean_absolute_difference_in_changes_between_members_as_percent_of_their_mean_size": null}, "optB88-vdW against rev-vdW-DF2": {"on_each_member's_sign": {"agree": 4, "disagree": 0}, "on_each_pair's_order": {"agree": 0, "disagree": 0, "too_close_to_tell": 6}, "mean_difference": 0.0, "mean_absolute_difference_as_percent_of_the_mean_size": 0.0, "mean_absolute_difference_in_changes_between_members_as_percent_of_their_mean_size": null}}}, {"quantity": "the lowest temperature at which the precursor by itself goes on depositing if its carbon can also become graphite with no barrier, in K", "methods_and_checks": ["Our own mean-field simulations of thermal ALD on one face of the film, every 25 °C from 50 to 650 °C, with rate constants from plane-wave DFT: rev-vdW-DF2's structures and vibrations, and each functional's single points. Doses are 10 Pa of the precursor for 2 s and 100 Pa of each co-reactant for 10 s. optB88-vdW is close kin to rev-vdW-DF2, and RPBE has no dispersion, which can give a molecule a false barrier to landing. The model has only the film's own surface and buries free carbon only where a quantity says so, so it can miss the decomposition that ends a real window. It assumes that by-products never return, so that an uphill cycle can run, that a dose of Si or B limits itself, and that just one layer of a compound film can react in a cycle, and mixes freely. It also assumes that H and a co-reactant's own species don't crowd the precursor's, though in DFT's layers they do. Many windows rest on that, so a note gives rev-vdW-DF2's value with shared crowding where it differs. Each cycle has its own list of steps, whose choice can change a carbon-bearing precursor's growth hundreds of times, and decide whether there is any. A full layer can jam, since a step's products need their whole size in it, which can give a false lack of growth. Growth can be very sensitive to those sizes: making one residue 7% smaller cut one cycle's a hundredfold, and giving fragments that differ only in H their own sizes, in place of one, moved some onsets by over 200 K, in several functionals alike. Growth counts as the film's where it's near its composition, the precursor doesn't go on depositing with its residues, and no one foreign solid stays favoured, with over one atom a nm² of its foreign elements on the face, through all the doses (in unlimited growth, the precursor's) of the last cycle, or of most of the last ones where they swing. One usually is after some dose, so a real film may be impure. Growth doesn't count as self-limited where a longer dose of the precursor, or of a co-reactant with Al or Zn, was found to raise the deposit steeply, to several layers. All four functionals put every checked deposition from a halide, a carbonyl or RuO4 too far uphill, by about half of its enthalpy's mean size, so a lack of growth, or etching, may be false even where they agree. This model missed our pass mark against published processes (70% of each outcome right, and temperatures within 50 K, better than guessing their median and 75% in order). So did an earlier version, whose cases guided its changes. It ran at its own doses, on flat faces, and is fitted to no case, but wasn't built blind to any. Growth counted, self-limited or not, at any temperature that the paper tried, unless one foreign solid stayed favoured. The figures are rev-vdW-DF2's. Its new cases are too few for a pass. Of 6 processes that grew the metal, it grew it in 3, but all of those are just old cases with one more dose. In 6 that grew an oxide or a nitride, it grew no metal, but nothing else either. For 7 precursors, its temperatures of decomposition were a mean 219 K from the published ones (42% of the absolute temperature; +162 K with its sign), or 120 K (23%; +40 K) if their carbon can become graphite, against 85 K for guessing their median. Many of the published ones are only upper bounds, and one is disputed. On the old cases, which are no test of the changes, it grew the metal in 19 of the 24 that did (RPBE in 4, and rev-vdW-DF2 in 2 if every adsorbate crowds every other), and wrongly in 3 of the 11 that didn't. It was off by 78 K (16%; +58 K) in 18 lowest reported temperatures of growth, against 47 K for guessing, and by 267 K (50%; +255 K) in 8 of decomposition, or 126 K (24%; +37 K) with graphite, against 86 K. Temperatures outside 50 to 650 °C count as those ends, and without graphite 9 of the 15 precursors didn't decompose below 650 °C. Most of the processes that grew the metal burn the ligands of Ru, Rh or Ir, and none confirms the model's growth from a chloride, or of a silicide or an aluminide. The model also missed our pass mark on published processes for Co, Cu, Ni, Pt, W and four nitrides, with no silicide or aluminide among them. They were listed beforehand, but the model was then changed after runs on closely related cycles, and a few weren't calculated. In rev-vdW-DF2 it grew the metal in 13 of 15 that did (7 if every adsorbate crowds every other, and 4 in RPBE), though two of those were only a Cu precursor's own decomposition. The count stayed at 13 until more of nitrogen's steps were added, which made it 14, but that came after these results had been seen, so the gain is no test. It grew the metal in just 2 of 12 more that had been set aside as poorer tests. It grew a conducting nitride in 2 of 10 that did, and only from 450 °C. Of 28 that gave an oxide, another nitride or nothing, it wrongly grew the conductor in 11 (4 with that crowding), and nothing in 14. With O₂ or O₃ as the only co-reactant, all 12 processes of Co, Cu, Ni and W really gave oxides, but it gave the metal in 7. It was off by a mean 122 K (23% of the absolute temperature; +89 K with its sign) in 11 lowest reported temperatures of growth, most of all on the nitrides, against 79 K for guessing their median. In 11 temperatures of decomposition, many only bounds and none on Cu or Ni, it was off by 264 K (51%; +264 K), or 135 K (26%; +84 K) with graphite, against 66 K. Those figures count as 650 °C the 2 that didn't grow below that, and the 7 that didn't decompose (1 with graphite)."], "members": [{"member": "NiSi(010)", "note": "No temperature can be given in RPBE. With shared crowding, 448 K. Any metal from the precursor by itself grows at this compound face's rates, though it would soon cover the face, so such growth may be false. The precursor's carbon has no sink in the model's main runs, so any that stays shuts the face, and limits the growth by assumption. A lack of deposition by the precursor alone, or a window's upper end, is therefore no sign that it's stable. In the other limit, if its carbon can also become graphite with no barrier, which may be too easy, the precursor alone first goes on depositing at 400 °C in rev-vdW-DF2. Only bare C atoms and chains become graphite, so any other fragments can jam the face, and delay that by over 100 K.", "rev-vdW-DF2": 673.0, "r²SCAN+rVV10": 723.0, "optB88-vdW": 473.0}, {"member": "NiSi(111)", "note": "No temperature can be given in RPBE. With shared crowding, none. Any metal from the precursor by itself grows at this compound face's rates, though it would soon cover the face, so such growth may be false. The precursor's carbon has no sink in the model's main runs, so any that stays shuts the face, and limits the growth by assumption. A lack of deposition by the precursor alone, or a window's upper end, is therefore no sign that it's stable. In the other limit, if its carbon can also become graphite with no barrier, which may be too easy, the precursor alone first goes on depositing at 325 °C in rev-vdW-DF2. Only bare C atoms and chains become graphite, so any other fragments can jam the face, and delay that by over 100 K.", "rev-vdW-DF2": 598.0, "r²SCAN+rVV10": 698.0, "optB88-vdW": 573.0}, {"member": "NiSi₂(111)", "note": "No temperature can be given in RPBE. With shared crowding, none. Any metal from the precursor by itself grows at this compound face's rates, though it would soon cover the face, so such growth may be false. The precursor's carbon has no sink in the model's main runs, so any that stays shuts the face, and limits the growth by assumption. A lack of deposition by the precursor alone, or a window's upper end, is therefore no sign that it's stable. In the other limit, if its carbon can also become graphite with no barrier, which may be too easy, the precursor alone first goes on depositing at 150 °C in rev-vdW-DF2. Only bare C atoms and chains become graphite, so any other fragments can jam the face, and delay that by over 100 K. Near or below the simulated amounts of Ni*, DFT's layers rebuild the face or react, so their saturation is unsure, and a real face may go on reacting.", "rev-vdW-DF2": 423.0, "r²SCAN+rVV10": 548.0, "optB88-vdW": 398.0}, {"member": "δ-Ni₂Si(100)", "note": "No temperature can be given in RPBE. Any metal from the precursor by itself grows at this compound face's rates, though it would soon cover the face, so such growth may be false. At 600 to 625 °C in rev-vdW-DF2 the deposit rises in step with the precursor's dose, though the precursor alone deposits almost nothing. That run has only the shared steps, and may crowd the precursor's own O, N or Si differently, so either result may be false. The precursor's carbon has no sink in the model's main runs, so any that stays shuts the face, and limits the growth by assumption. A lack of deposition by the precursor alone, or a window's upper end, is therefore no sign that it's stable. In the other limit, if its carbon can also become graphite with no barrier, which may be too easy, the precursor alone first goes on depositing at 225 °C in rev-vdW-DF2. Only bare C atoms and chains become graphite, so any other fragments can jam the face, and delay that by over 100 K.", "rev-vdW-DF2": 498.0, "r²SCAN+rVV10": 748.0, "optB88-vdW": 498.0}], "agreement": {"margin": 25.0, "all methods": {"on_each_member's_sign": {"agree": 4, "disagree": 0}, "on_each_pair's_order": {"agree": 3, "disagree": 2, "too_close_to_tell": 1}}, "r²SCAN+rVV10 against rev-vdW-DF2": {"on_each_member's_sign": {"agree": 4, "disagree": 0}, "on_each_pair's_order": {"agree": 3, "disagree": 1, "too_close_to_tell": 2}, "mean_difference": 131.0, "mean_absolute_difference_as_percent_of_the_mean_size": 24.0, "mean_absolute_difference_in_changes_between_members_as_percent_of_their_mean_size": 73.5}, "optB88-vdW against rev-vdW-DF2": {"on_each_member's_sign": {"agree": 4, "disagree": 0}, "on_each_pair's_order": {"agree": 4, "disagree": 1, "too_close_to_tell": 1}, "mean_difference": -62.5, "mean_absolute_difference_as_percent_of_the_mean_size": 11.4, "mean_absolute_difference_in_changes_between_members_as_percent_of_their_mean_size": 70.6}}}, {"quantity": "the width of the film's window of self-limited growth up to 400 °C, in K (25 for each temperature in it)", "methods_and_checks": ["Our own mean-field simulations of thermal ALD on one face of the film, every 25 °C from 50 to 650 °C, with rate constants from plane-wave DFT: rev-vdW-DF2's structures and vibrations, and each functional's single points. Doses are 10 Pa of the precursor for 2 s and 100 Pa of each co-reactant for 10 s. optB88-vdW is close kin to rev-vdW-DF2, and RPBE has no dispersion, which can give a molecule a false barrier to landing. The model has only the film's own surface and buries free carbon only where a quantity says so, so it can miss the decomposition that ends a real window. It assumes that by-products never return, so that an uphill cycle can run, that a dose of Si or B limits itself, and that just one layer of a compound film can react in a cycle, and mixes freely. It also assumes that H and a co-reactant's own species don't crowd the precursor's, though in DFT's layers they do. Many windows rest on that, so a note gives rev-vdW-DF2's value with shared crowding where it differs. Each cycle has its own list of steps, whose choice can change a carbon-bearing precursor's growth hundreds of times, and decide whether there is any. A full layer can jam, since a step's products need their whole size in it, which can give a false lack of growth. Growth can be very sensitive to those sizes: making one residue 7% smaller cut one cycle's a hundredfold, and giving fragments that differ only in H their own sizes, in place of one, moved some onsets by over 200 K, in several functionals alike. Growth counts as the film's where it's near its composition, the precursor doesn't go on depositing with its residues, and no one foreign solid stays favoured, with over one atom a nm² of its foreign elements on the face, through all the doses (in unlimited growth, the precursor's) of the last cycle, or of most of the last ones where they swing. One usually is after some dose, so a real film may be impure. Growth doesn't count as self-limited where a longer dose of the precursor, or of a co-reactant with Al or Zn, was found to raise the deposit steeply, to several layers. All four functionals put every checked deposition from a halide, a carbonyl or RuO4 too far uphill, by about half of its enthalpy's mean size, so a lack of growth, or etching, may be false even where they agree. This model missed our pass mark against published processes (70% of each outcome right, and temperatures within 50 K, better than guessing their median and 75% in order). So did an earlier version, whose cases guided its changes. It ran at its own doses, on flat faces, and is fitted to no case, but wasn't built blind to any. Growth counted, self-limited or not, at any temperature that the paper tried, unless one foreign solid stayed favoured. The figures are rev-vdW-DF2's. Its new cases are too few for a pass. Of 6 processes that grew the metal, it grew it in 3, but all of those are just old cases with one more dose. In 6 that grew an oxide or a nitride, it grew no metal, but nothing else either. For 7 precursors, its temperatures of decomposition were a mean 219 K from the published ones (42% of the absolute temperature; +162 K with its sign), or 120 K (23%; +40 K) if their carbon can become graphite, against 85 K for guessing their median. Many of the published ones are only upper bounds, and one is disputed. On the old cases, which are no test of the changes, it grew the metal in 19 of the 24 that did (RPBE in 4, and rev-vdW-DF2 in 2 if every adsorbate crowds every other), and wrongly in 3 of the 11 that didn't. It was off by 78 K (16%; +58 K) in 18 lowest reported temperatures of growth, against 47 K for guessing, and by 267 K (50%; +255 K) in 8 of decomposition, or 126 K (24%; +37 K) with graphite, against 86 K. Temperatures outside 50 to 650 °C count as those ends, and without graphite 9 of the 15 precursors didn't decompose below 650 °C. Most of the processes that grew the metal burn the ligands of Ru, Rh or Ir, and none confirms the model's growth from a chloride, or of a silicide or an aluminide. The model also missed our pass mark on published processes for Co, Cu, Ni, Pt, W and four nitrides, with no silicide or aluminide among them. They were listed beforehand, but the model was then changed after runs on closely related cycles, and a few weren't calculated. In rev-vdW-DF2 it grew the metal in 13 of 15 that did (7 if every adsorbate crowds every other, and 4 in RPBE), though two of those were only a Cu precursor's own decomposition. The count stayed at 13 until more of nitrogen's steps were added, which made it 14, but that came after these results had been seen, so the gain is no test. It grew the metal in just 2 of 12 more that had been set aside as poorer tests. It grew a conducting nitride in 2 of 10 that did, and only from 450 °C. Of 28 that gave an oxide, another nitride or nothing, it wrongly grew the conductor in 11 (4 with that crowding), and nothing in 14. With O₂ or O₃ as the only co-reactant, all 12 processes of Co, Cu, Ni and W really gave oxides, but it gave the metal in 7. It was off by a mean 122 K (23% of the absolute temperature; +89 K with its sign) in 11 lowest reported temperatures of growth, most of all on the nitrides, against 79 K for guessing their median. In 11 temperatures of decomposition, many only bounds and none on Cu or Ni, it was off by 264 K (51%; +264 K), or 135 K (26%; +84 K) with graphite, against 66 K. Those figures count as 650 °C the 2 that didn't grow below that, and the 7 that didn't decompose (1 with graphite)."], "members": [{"member": "NiSi(010)", "note": "Any metal from the precursor by itself grows at this compound face's rates, though it would soon cover the face, so such growth may be false. The precursor's carbon has no sink in the model's main runs, so any that stays shuts the face, and limits the growth by assumption. A lack of deposition by the precursor alone, or a window's upper end, is therefore no sign that it's stable. In the other limit, if its carbon can also become graphite with no barrier, which may be too easy, the precursor alone first goes on depositing at 400 °C in rev-vdW-DF2. Only bare C atoms and chains become graphite, so any other fragments can jam the face, and delay that by over 100 K. Growth counts as self-limited at 325 to 350 °C in optB88-vdW, though it's unlimited at a lower temperature. Only thresholds tell the two apart, so it may still rise in step with the dose. At 400 °C in rev-vdW-DF2 the cycles don't settle, but swing, and their mean is given. Such swings need the model's uniform layer, and may not be real.", "rev-vdW-DF2": 0.0, "r²SCAN+rVV10": 0.0, "optB88-vdW": 0.0, "RPBE": 0.0}, {"member": "NiSi(111)", "note": "Any metal from the precursor by itself grows at this compound face's rates, though it would soon cover the face, so such growth may be false. The precursor's carbon has no sink in the model's main runs, so any that stays shuts the face, and limits the growth by assumption. A lack of deposition by the precursor alone, or a window's upper end, is therefore no sign that it's stable. In the other limit, if its carbon can also become graphite with no barrier, which may be too easy, the precursor alone first goes on depositing at 325 °C in rev-vdW-DF2. Only bare C atoms and chains become graphite, so any other fragments can jam the face, and delay that by over 100 K. Growth counts as self-limited at 200 to 275 °C in rev-vdW-DF2, but may not be saturated, since at up to 100 K less the deposit rises steeply with a longer dose.", "rev-vdW-DF2": 0.0, "r²SCAN+rVV10": 0.0, "optB88-vdW": 0.0, "RPBE": 0.0}, {"member": "NiSi₂(111)", "note": "Any metal from the precursor by itself grows at this compound face's rates, though it would soon cover the face, so such growth may be false. The precursor's carbon has no sink in the model's main runs, so any that stays shuts the face, and limits the growth by assumption. A lack of deposition by the precursor alone, or a window's upper end, is therefore no sign that it's stable. In the other limit, if its carbon can also become graphite with no barrier, which may be too easy, the precursor alone first goes on depositing at 150 °C in rev-vdW-DF2. Only bare C atoms and chains become graphite, so any other fragments can jam the face, and delay that by over 100 K. Growth counts as self-limited at 500 to 525 °C in r²SCAN+rVV10, though it's unlimited at a lower temperature. Only thresholds tell the two apart, so it may still rise in step with the dose. At 50 °C in optB88-vdW, where no growth is given, Ni starts to deposit within 200 more cycles, though perhaps not as the pure film. A functional was run so long at one temperature at most, so growth may start late at others too. In rev-vdW-DF2 at 225 to 375 °C a dose converts or removes nearly all of the main solid in the one layer within reach, so with a deeper reach it might go on. Near or below the simulated amounts of Ni*, DFT's layers rebuild the face or react, so their saturation is unsure, and a real face may go on reacting.", "rev-vdW-DF2": 75.0, "r²SCAN+rVV10": 150.0, "optB88-vdW": 25.0, "RPBE": 0.0}, {"member": "δ-Ni₂Si(100)", "note": "Any metal from the precursor by itself grows at this compound face's rates, though it would soon cover the face, so such growth may be false. At 600 to 625 °C in rev-vdW-DF2 the deposit rises in step with the precursor's dose, though the precursor alone deposits almost nothing. That run has only the shared steps, and may crowd the precursor's own O, N or Si differently, so either result may be false. The precursor's carbon has no sink in the model's main runs, so any that stays shuts the face, and limits the growth by assumption. A lack of deposition by the precursor alone, or a window's upper end, is therefore no sign that it's stable. In the other limit, if its carbon can also become graphite with no barrier, which may be too easy, the precursor alone first goes on depositing at 225 °C in rev-vdW-DF2. Only bare C atoms and chains become graphite, so any other fragments can jam the face, and delay that by over 100 K. Growth counts as self-limited at 425 to 550 °C in rev-vdW-DF2, though it's unlimited at a lower temperature. Only thresholds tell the two apart, so it may still rise in step with the dose. Near or below the simulated amounts of Si*, DFT's layers rebuild the face or react, so their saturation is unsure, and a real face may go on reacting.", "rev-vdW-DF2": 0.0, "r²SCAN+rVV10": 0.0, "optB88-vdW": 0.0, "RPBE": 0.0}], "agreement": {"margin": 25.0, "all methods but RPBE": {"on_each_member's_sign": {"agree": 0, "disagree": 0, "too_close_to_tell": 4}, "on_each_pair's_order": {"agree": 0, "disagree": 0, "too_close_to_tell": 6}}, "all methods": {"on_each_member's_sign": {"agree": 0, "disagree": 0, "too_close_to_tell": 4}, "on_each_pair's_order": {"agree": 0, "disagree": 0, "too_close_to_tell": 6}}, "r²SCAN+rVV10 against rev-vdW-DF2": {"on_each_member's_sign": {"agree": 1, "disagree": 0, "too_close_to_tell": 3}, "on_each_pair's_order": {"agree": 3, "disagree": 0, "too_close_to_tell": 3}, "mean_difference": 18.8, "mean_absolute_difference_as_percent_of_the_mean_size": null, "mean_absolute_difference_in_changes_between_members_as_percent_of_their_mean_size": 100.0}, "optB88-vdW against rev-vdW-DF2": {"on_each_member's_sign": {"agree": 0, "disagree": 0, "too_close_to_tell": 4}, "on_each_pair's_order": {"agree": 0, "disagree": 0, "too_close_to_tell": 6}, "mean_difference": -12.5, "mean_absolute_difference_as_percent_of_the_mean_size": null, "mean_absolute_difference_in_changes_between_members_as_percent_of_their_mean_size": 66.7}, "RPBE against rev-vdW-DF2": {"on_each_member's_sign": {"agree": 0, "disagree": 0, "too_close_to_tell": 4}, "on_each_pair's_order": {"agree": 0, "disagree": 0, "too_close_to_tell": 6}, "mean_difference": -18.8, "mean_absolute_difference_as_percent_of_the_mean_size": null, "mean_absolute_difference_in_changes_between_members_as_percent_of_their_mean_size": 100.0}}}]}